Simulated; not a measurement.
{"material": "I4/mcm Ir₃Si(001) on I4₁/amd TiO₂(112)", "family": "metals on semiconductors and insulators", "design": {"substrate": "TiO2 I4_1/amd", "film": "Ir3Si", "fit": 1}, "method": "One abrupt interface between two stoichiometric slabs in vacuum, at 0 K, with the film strained to the substrate. Indices are on the axes of each space group's standard setting. Each crystal was relaxed beforehand in r²SCAN+rVV10 in VASP. The learned potential PET-MAD ranked its faces and endings, and with D3 chose the arrangement, and but for magnetic metals and some other magnets set the film's thinning and inner displacements and each slab's far face, which DFT holds as they are. r²SCAN+rVV10 in our DFT code (PAW, 480 eV, dipole correction) relaxed up to 6 Å on each side of the interface, and the same atoms of each slab alone, for up to three pairs of endings. The values are those of the pair with the highest work of separation less the cost of its two cuts, which is the potential's less what the bare slabs gain in DFT. Band edges are those of the unstrained bulk crystals in HSE06, plus any spin–orbit shift from r²SCAN in VASP, lined up by the atoms' potentials in each slab's middle, and followed to the interface along any field there.", "check_against_measurements": {"summary": "The barriers were compared with published measurements on 249 pairs, whatever face was measured and with a pair's two barriers related by its measured gap, and were 0.45 eV off for electrons and 0.53 for holes (root mean square), with the largest misses on wide gaps. Their differences between two substrates under one metal beat predicting none, though for electrons only narrowly without the gaps of over 5 eV, but those between two metals on one substrate didn't: they were 0.44 eV off against 0.38, though 70% of those measured at 0.2 eV or more had the right sign. The works were compared with those of 62 pairs, mostly from liquid drops on ceramics or glass and then raised by 28% (the median by which the solid metals' calculated surface energies exceed their liquids' measured surface tensions), and were 0.76 J/m² too high on average, most of all on nitrides, SiC and diamond, and their differences were worse than predicting none (1.04 against 0.54 J/m²). The dipole is unchecked. Where two metals' barriers were calculated to differ by 0.65 eV or more, the measured difference was typically a third of that, so a ranking of metals is the calculation's, and may not hold in real contacts. The 25 electron barriers that were calculated at 0.6 eV or less, with 1.5 eV or more for holes, were 0.5 eV too low on average. About a fifth of the library was added after this comparison: most of its magnets, ordered alloys and semimetals, every crystal of over 24 atoms, and those with Pr, Nd or a noble gas. Eleven electron barriers with those metals, seven of them Cr's, were then 0.77 eV off, or 0.43 without Cr on BN, which was 2.2 eV too low. Three more were stopped unfinished.", "properties": {"electron barrier": {"bar": "missed, with an error in a change of substrate of 0.63 eV, against a bar of 0.40 and 1.31 for predicting no change", "least_change_taken_as_resolved": "0.65 eV"}, "hole barrier": {"bar": "missed, with an error in a change of substrate of 0.80 eV, against a bar of 0.40 and 1.71 for predicting no change", "least_change_taken_as_resolved": "0.8 eV"}}, "failed": {"a barrier's change between two metals on one substrate": "an error of 0.44 eV, against a bar of 0.40 and 0.38 for predicting no change", "work of separation": "an error in a change of 1.04 J/m², against a bar of 0.45 and 0.54 for predicting no change"}}, "known_limit": "Against measurements of liquid metals on crystals with a gap, this method's works of separation did worse than predicting no change. They are those of ideal, clean faces, and can be many times the measured ones, above all on diamond, SiC and nitrides. Our DFT code often warns that a k-mesh, which is shifted off Γ, lacks the crystal's symmetry. For 107 bulk crystals with that warning, the HSE06 gaps were within 0.1 eV of VASP's. Its effect on the slabs is untested.", "warnings": ["Nothing tests how far the two crystals would react in time, or whether this interface could be grown. Other faces, endings or oxygen contents can give very different values."], "caution": "Some of these results are doubtful; see the notes after them.", "substrate": {"formula": "TiO2", "space_group": "I4_1/amd", "lattice_lengths_A": [3.785, 3.785, 9.516], "face": "(112)", "cells_in_the_ending": 1, "outer_planes_before_relaxing": "O₂, Ti₂ at 1.0 Å, O₂ at 1.9 Å, O₂ at 2.3 Å", "on_the_relaxed_bare_face": "each element's outermost atom lies at a depth of 0.0 Å for O and 1.0 Å for Ti", "hse06_gap_eV": 3.59, "r2scan_rvv10_gap_without_spin_orbit_coupling_eV": 2.48, "spin_orbit_coupling_included": false, "bare_ionisation_energy_eV": 8.76, "bare_electron_affinity_eV": 5.17}, "film": {"formula": "Ir3Si", "space_group": "I4/mcm", "lattice_lengths_A": [5.228, 5.228, 7.962], "face": "(001)", "cells_in_the_ending": 1, "outer_planes_before_relaxing": "Ir₂Si₂, Ir₄ at 2.0 Å", "on_the_relaxed_bare_face": "each element's outermost atom lies at a depth of 0.0 Å for Si and 0.0 Å for Ir", "note": "The lattice lengths are the unstrained crystal's, and the bare levels the strained film's.", "bare_work_function_eV": 4.94}, "fit": "1 cell of Ir₃Si(001) on 1 of TiO₂(112), with [010] along [1-10], in 29.2 Å² and 72 atoms; the film is strained by +4.4% and +2.4% in the plane and −2.9% along its normal", "values": {"electron_barrier_eV": 0.28, "hole_barrier_eV": 3.32, "work_of_separation_J_per_m2": 1.75, "shortest_distance_across_A": 1.66, "interface_dipole_eV": -0.5}, "standard_errors": {"electron_barrier_eV": 0.2, "hole_barrier_eV": 0.2, "interface_dipole_eV": 0.2}, "definitions": {"electron_barrier_eV": "The substrate's conduction edge less the Fermi level.", "hole_barrier_eV": "The Fermi level less the substrate's valence edge.", "work_of_separation_J_per_m2": "The energy to part the interface into two relaxed slabs, with the film still strained.", "shortest_distance_across_A": "The shortest distance between an atom of the substrate and one of the film.", "interface_dipole_eV": "How far joining raises the film's levels against the substrate's, from where a common vacuum level puts them.", "standard_errors": "Rough allowances for tied endings, a field in a slab, charge in r²SCAN's bands or a semimetal's gap on the k-mesh. They aren't statistical, and leave out the method's own error."}, "search": ["the learned potential PET-MAD, with D3's dispersion, relaxed 32 placings of 2 pairs of endings, and has a work of separation of 1.88 J/m² for this one", "TiO₂ ends, before relaxing and in one cell of its face, in O₂, Ti₂ at 1.0 Å, O₂ at 1.9 Å, O₂ at 2.3 Å", "Ir₃Si ends, before relaxing and in one cell of its face, in Ir₂Si₂, Ir₄ at 2.0 Å"], "other_endings": ["in the same DFT with Ir₃Si ending in Ir₄, Ir₂Si₂ at 2.0 Å, which ranks 0.31 J/m² behind: electron barrier 0.39 eV, hole barrier 3.20 eV, dipole −0.35 eV and work of separation 1.51 J/m², with a bare work function of 5.22 eV for Ir₃Si and Ir–O nearest across (its joined cell's furthest atom, of O, moved 0.45 Å; less sure, for charge in r²SCAN's own bands)"], "bonding": "shortest distance across 1.66 Å (Si–O, the film's atom first); contacts within 1.17 times their covalent radii and 0.7 Å of both atoms' shortest: Si–O 6.8 per nm² at 1.66–1.71 Å, Ir–O 3.4 per nm² at 2.32 Å, Ir–Ti 6.8 per nm² at 2.46–2.58 Å", "structure": {"cell_A": [[5.353, 0.0, 0.0], [0.0, 5.459, 0.0], [0.0, 0.0, 43.2]], "symbols": "O O Ti Ti O O O O Ti Ti O O O O Ti Ti O O O O Ti Ti O O O O Ti Ti O O O O Ti Ti O O O O Ti Ti O O O O Ti Ti O O Ir Ir Ir Ir Ir Ir Si Si Ir Ir Ir Ir Ir Ir Si Si Ir Ir Ir Ir Ir Ir Si Si", "substrate_atoms": 48, "positions_from_the_learned_potential_A": [[4.09, 4.95, 7.08], [5.28, 2.22, 7.08], [4.23, 1.0, 8.07], [5.14, 3.73, 8.07], [0.07, 0.15, 9.06], [3.95, 2.88, 9.06], [1.33, 3.52, 9.32], [2.68, 0.79, 9.32], [1.42, 5.18, 10.35], [2.59, 2.45, 10.35], [2.69, 4.19, 11.32], [1.33, 1.46, 11.32], [3.99, 2.12, 11.7], [0.02, 4.85, 11.7], [4.01, 3.83, 12.66], [5.35, 1.1, 12.66], [5.35, 2.83, 13.63], [4.01, 0.1, 13.63], [1.34, 0.79, 14.02], [2.68, 3.52, 14.02], [1.34, 2.52, 14.99], [2.68, 5.25, 14.99], [2.68, 1.52, 15.97], [1.34, 4.25, 15.97], [4.01, 4.94, 16.35], [5.35, 2.21, 16.35], [4.01, 1.21, 17.33], [5.35, 3.94, 17.33], [5.35, 0.21, 18.3], [4.01, 2.94, 18.3], [1.34, 3.62, 18.69], [2.68, 0.9, 18.69], [1.34, 5.35, 19.66], [2.68, 2.62, 19.66], [2.69, 4.35, 20.62], [1.34, 1.63, 20.64], [4.01, 2.3, 21.05], [0.0, 5.04, 21.04], [3.97, 4.01, 22.02], [0.03, 1.31, 21.97], [5.19, 2.99, 23.1], [4.19, 0.25, 23.07], [1.38, 1.1, 23.33], [2.55, 3.87, 23.29], [1.22, 2.77, 24.38], [2.74, 0.11, 24.19], [2.85, 1.87, 25.12], [1.33, 4.65, 25.35], [2.13, 3.07, 36.11], [4.07, 1.08, 36.12], [4.81, 3.81, 36.11], [1.4, 0.35, 36.11], [0.43, 2.09, 34.27], [3.11, 4.81, 34.27], [3.12, 2.08, 34.25], [0.43, 4.8, 34.25], [4.78, 0.38, 32.37], [1.44, 3.78, 32.36], [2.11, 1.06, 32.37], [4.11, 3.11, 32.36], [3.08, 4.82, 30.42], [0.45, 2.08, 30.42], [0.56, 4.97, 30.43], [3.07, 2.17, 30.44], [2.13, 3.1, 28.47], [4.08, 1.11, 28.56], [4.89, 3.92, 28.56], [1.49, 0.41, 28.4], [0.41, 2.17, 26.64], [3.24, 4.75, 26.61], [3.47, 2.42, 26.55], [0.16, 5.29, 26.44]], "relaxed_positions_A": [[4.09, 4.95, 7.08], [5.28, 2.22, 7.08], [4.23, 1.0, 8.07], [5.14, 3.73, 8.07], [0.07, 0.15, 9.06], [3.95, 2.88, 9.06], [1.33, 3.52, 9.32], [2.68, 0.79, 9.32], [1.42, 5.18, 10.35], [2.59, 2.45, 10.35], [2.69, 4.19, 11.32], [1.33, 1.46, 11.32], [3.99, 2.12, 11.7], [0.02, 4.85, 11.7], [4.01, 3.83, 12.66], [5.35, 1.1, 12.66], [5.35, 2.83, 13.63], [4.01, 0.1, 13.63], [1.34, 0.79, 14.02], [2.68, 3.52, 14.02], [1.34, 2.52, 14.99], [2.68, 5.25, 14.99], [2.68, 1.52, 15.97], [1.34, 4.25, 15.97], [4.01, 4.94, 16.35], [5.35, 2.21, 16.35], [4.01, 1.21, 17.33], [5.35, 3.94, 17.33], [5.35, 0.21, 18.3], [4.01, 2.94, 18.3], [1.34, 3.62, 18.69], [2.68, 0.9, 18.69], [1.34, 5.35, 19.66], [2.68, 2.62, 19.66], [2.69, 4.36, 20.62], [1.34, 1.64, 20.63], [4.01, 2.31, 21.04], [0.01, 5.05, 21.04], [3.98, 4.02, 22.02], [0.03, 1.32, 21.98], [5.21, 3.01, 23.08], [4.16, 0.27, 23.05], [1.36, 1.1, 23.34], [2.56, 3.86, 23.3], [1.23, 2.76, 24.38], [2.73, 0.09, 24.2], [2.89, 1.86, 25.1], [1.27, 4.65, 25.35], [2.12, 3.12, 36.08], [4.06, 1.13, 36.09], [4.79, 3.86, 36.08], [1.38, 0.4, 36.08], [0.41, 2.13, 34.24], [3.09, 4.86, 34.24], [3.11, 2.13, 34.22], [0.42, 4.85, 34.22], [4.77, 0.43, 32.34], [1.42, 3.83, 32.33], [2.09, 1.11, 32.34], [4.1, 3.16, 32.33], [3.08, 4.87, 30.41], [0.43, 2.12, 30.41], [0.54, 5.0, 30.42], [3.12, 2.14, 30.44], [2.17, 3.1, 28.5], [4.07, 1.12, 28.52], [4.88, 3.92, 28.57], [1.46, 0.4, 28.38], [0.44, 2.2, 26.65], [3.21, 4.76, 26.6], [3.5, 2.46, 26.53], [0.12, 5.34, 26.41]], "largest_force_eV_per_A": 0.032}, "notes_on_the_results": {"warnings": ["The Fermi level has reached r²SCAN's own conduction band, whose carriers hold it back, so the barriers are less sure. The edges are read just behind the relaxed atoms."]}, "run_times": ["structure search with the learned potential PET-MAD and D3 (72 atoms): 163 s on 16 vCPUs (Intel Xeon).", "r²SCAN+rVV10 potentials and edges of a bulk crystal in our DFT code (6 atoms): 7 s on 16 vCPUs (Intel Xeon).", "HSE06 band edges of a bulk crystal in our DFT code (6 atoms): 8 s on 16 vCPUs (AMD EPYC).", "r²SCAN+rVV10 relaxation of a slab in our DFT code, 5 runs (24 to 72 atoms): 39 to 184 s each on 16 vCPUs (AMD EPYC, Intel Xeon).", "r²SCAN+rVV10 single point of a slab in our DFT code, 5 runs (24 to 72 atoms): 19 to 137 s each on 16 vCPUs (AMD EPYC, Intel Xeon)."]}